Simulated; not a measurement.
{"title": "Diffusion of Cd through NbO-type WN, as an interstitial", "series": ["Cd in conducting nitrides, between the sites", "Guests in NbO-type WN, between the sites"], "method": "Plane-wave PAW DFT in our DFT code, in a neutral periodic cell of the ideal crystal, of fixed size, at 0 K, with no zero-point energy or spin–orbit coupling. The learned potentials PET-MAD-S 1.6 and PET-OMat-S 1.0 proposed starting structures, and give none of the values. r²SCAN relaxed them with quicker settings: a 2×2×2 k-mesh, a smearing of 0.2 eV, coarser grids, larger cores for a host's late metals, and plane waves that fade out around 390 eV. r²SCAN's energies are single points at those structures, on a 6×6×6 mesh (interpolated from a coarser one) with that cutoff at 510 eV and a search for lower electronic and magnetic states, and are extrapolated from a smearing of 0.1 eV to none. PBEsol, RPBE and optB86b-vdW gave single points on the coarse mesh, with spin only where r²SCAN has moments and with those structures stretched to each one's own lattice, and take r²SCAN's correction for the mesh.", "search": "As the barrier was high, each potential led a search of its own. In the one that is kept, the potential found 42 forms and tried 184 paths between them. Over both, r²SCAN made 41 relaxations, screened the saddles that could matter by single points, and made 7 climbing-image elastic bands, from bent starts. No saddle's vibrations were calculated. The search lets the guest push out a host atom that stays near, but adds no other defect to the ideal crystal. This is diffusion through the perfect lattice, while in a real film grain boundaries are often much faster.", "definitions": "The migration barrier is the highest saddle of the lowest path found on which the guest can travel without end, over the defect's lowest form. The highest saddle over the guest's own element is the solution energy plus the barrier. The guest comes from hexagonal close-packed Cd. A relaxation volume is by how much the defect would swell a free crystal, and directions are on the conventional cell's three axes.", "known_errors": "Interstitials' barriers in compounds haven't been checked against measurements. In tests, a final mesh 1.6 times as dense moved 9 barriers by 0.01 eV on average (0.4% of their size, and 0.03 eV at most), and 21 vacancies' formation energies by 0.03 eV on average (1.4% of their size, and 0.13 eV at most). Cells of twice the size moved 14 barriers by 0.09 eV on average (3.0% of their size, and 0.39 eV at most), and 12 vacancies' formation energies by 0.07 eV on average (2.3% of their size, and 0.29 eV at most). VASP in our DFT code's place moved 7 barriers by 0.01 eV on average (0.3% of their size, and 0.02 eV at most), and 4 vacancies' formation energies by 0.01 eV on average (0.3% of their size, and 0.02 eV at most). The search can miss a lower path or form. Of 53 routes that a test searched again, twice as hard and with other potentials, 4 ended with a saddle or a resting form over 0.1 eV lower, and 2 with one that much higher, by up to 23% of the barrier. ", "host": {"name": "NbO-type WN", "structure": "NbO type, which is rock salt with ordered vacancies on a quarter of both sites", "space_group": "Pm-3m (221)", "r²SCAN lattice constants, Å": [4.101, 4.101, 4.101], "r²SCAN bulk modulus, GPa": 371, "supercell": "96 sites, at least 11.6 Å from their images", "formation energy, eV per atom": {"r²SCAN": -0.48, "PBEsol": -0.55, "RPBE": -0.24, "optB86b-vdW": -0.54}, "r²SCAN mean Bader charges, e": {"W": 1.51, "N": -1.51}, "r²SCAN chemical potentials, in eV from the pure elements'": {"W-rich": {"W": 0.0, "N": -0.96}, "N-rich": {"W": -0.96, "N": 0.0}}}, "values": {"migration barrier, eV": {"r²SCAN": 4.78, "PBEsol": 4.91, "RPBE": 4.56, "optB86b-vdW": 4.68}, "solution energy, eV": {"r²SCAN": 4.74, "PBEsol": 4.4, "RPBE": 4.82, "optB86b-vdW": 4.47}, "highest saddle over the guest's own element, eV": {"r²SCAN": 9.52, "PBEsol": 9.32, "RPBE": 9.38, "optB86b-vdW": 9.15}, "directions": "That barrier is for travel in all three dimensions.", "with the guest never resting on a host atom's site": {"lowest such form over the lowest of all, eV": {"r²SCAN": 0.29, "PBEsol": 0.44, "RPBE": 0.4, "optB86b-vdW": 0.39}, "migration barrier from that form, eV": {"r²SCAN": 4.49, "PBEsol": 4.47, "RPBE": 4.16, "optB86b-vdW": 4.3}}, "agreement": "r²SCAN, PBEsol, RPBE and optB86b-vdW put the migration barrier from 4.56 to 4.91 eV, a spread of 7% of r²SCAN's value."}, "rates": {"about": "Each is log₁₀ of a rate in s⁻¹, as ν exp(−E/kT) with that functional's energy. ν is 4.5 THz, the frequency in a sine-shaped well of the limiting hop's r²SCAN height, length and mass. That leaves out the entropy and the number of equivalent hops, which can add two or more decades, and an error of 0.1 eV is 0.75 decades at 400 °C.", "one interstitial's passages over the highest saddle": {"100 °C": {"r²SCAN": -51.9, "PBEsol": -53.7, "RPBE": -48.9, "optB86b-vdW": -50.6}, "400 °C": {"r²SCAN": -23.1, "PBEsol": -24.1, "RPBE": -21.5, "optB86b-vdW": -22.4}, "800 °C": {"r²SCAN": -9.8, "PBEsol": -10.4, "RPBE": -8.7, "optB86b-vdW": -9.3}}}, "the lowest form, in r²SCAN": {"form": "The guest is on a site of W, 0.05 Å from its centre. An atom of W (3.2 Å from the guest) lies off the sites, 2.12 Å from an atom of N.", "guest's nearest atoms' distances, Å": {"N": [2.16, 2.16, 2.21, 2.22]}, "guest's Bader charge, e": 0.85, "guest's Bader volume, Å³": 12.5, "guest's moment, μB": 0.0, "relaxation volume, Å³": 13.3, "atoms around the guest (x y z from it, Å)": "N 0.00 -2.16 -0.05; N 0.00 0.06 2.16; N 0.00 2.20 -0.14; N 0.00 0.15 -2.22; W 2.00 -2.07 -0.03; W -2.00 -2.07 -0.03; W 2.02 0.03 2.07; W -2.02 0.03 2.07; W 2.10 -0.02 -2.15; W -2.10 -0.02 -2.15; W 2.11 2.15 0.01; W -2.11 2.15 0.01; W 0.00 2.30 -2.26"}, "the highest saddle, in r²SCAN": {"on a hop in which": "the guest moves 2.76 Å", "guest's nearest atoms' distances, Å": {"W": [2.43, 2.44, 2.45, 2.45], "N": [2.88, 2.88, 2.88, 2.88, 2.91, 2.91, 2.92, 2.92, 2.99]}, "guest's Bader charge, e": -0.03, "guest's Bader volume, Å³": 15.8, "guest's moment, μB": 0.0, "relaxation volume, Å³": 21.8, "atoms around the guest (x y z from it, Å)": "W 2.43 0.03 0.00; W -0.04 -2.44 0.00; W 0.07 2.45 0.00; W -2.45 -0.08 0.00; N 2.05 0.02 2.01; N 2.05 0.02 -2.02; N -0.03 -2.06 2.02; N -0.03 -2.06 -2.02; N -0.03 2.10 2.02; N -0.03 2.10 -2.02; N -2.10 0.03 2.02; N -2.10 0.03 -2.02; N -2.12 2.11 0.00; W 2.03 -2.03 -2.00; W 2.03 -2.03 2.00"}, "path": {"about": "Energies here are r²SCAN's with the quicker settings, over form A, which is the lowest with the final ones. These hops can be repeated without end, and each round advances the guest by 4.1 Å along [0 0 1] on average.", "forms": {"A": {"energy, eV": 0.0, "form": "The guest is on a site of W, 0.05 Å from its centre. An atom of W (3.2 Å from the guest) lies off the sites, 2.12 Å from an atom of N."}, "B": {"energy, eV": 0.2, "form": "The guest lies off the sites, 2.05 Å from the nearest."}, "C": {"energy, eV": 1.32, "form": "The guest lies off the sites, 1.38 Å from the nearest. Empty or shared site: N (1.4 Å from the guest). An atom of N (3.2 Å from the guest) lies off the sites, 2.2 Å from an atom of W."}}, "hops": [{"from": "B", "to": "C", "in which": "an atom of N moves 2.91 Å", "top, eV": 3.93}, {"from": "C", "to": "C", "in which": "the guest moves 2.76 Å", "top, eV": 4.84}, {"from": "C", "to": "B", "in which": "an atom of N moves 2.91 Å", "top, eV": 3.93}]}, "run_times": ["r²SCAN relaxation of the perfect supercell, in our DFT code (96 atoms): 46 s on 16 vCPUs (AMD EPYC).", "r²SCAN single points at the full cutoff, on the fine mesh with a search for lower electronic states, and on the coarse mesh, in our DFT code (96 atoms): 579 s on 16 vCPUs (AMD EPYC).", "single points in PBEsol, RPBE, optB86b-vdW, in our DFT code (96 atoms): 85 s on 8 vCPUs (AMD EPYC).", "relaxations of a reference crystal or molecule in each functional, in our DFT code, 8 runs (1 to 6 atoms): 8 to 19 s each on 8 vCPUs (AMD EPYC).", "a search for forms and paths with the learned potential PET-OMat-S 1.0, which only proposes structures, 2 runs (97 atoms): 1,246 to 1,341 s each on 8 vCPUs (AMD EPYC).", "a stretch of the search for the lowest path, which is many r²SCAN relaxations and elastic bands, in our DFT code, 2 runs (97 atoms): 100 to 171 s each on one H100.", "a search for forms and paths with the learned potential PET-MAD-S 1.6, which only proposes structures (97 atoms): 3,237 s on 8 vCPUs (Intel Xeon).", "r²SCAN single points at the full cutoff, on the fine mesh with a search for lower electronic states, and on the coarse mesh, in our DFT code, 3 runs (97 atoms): 34 to 35 s each on one H100.", "single points in PBEsol, RPBE, optB86b-vdW, in our DFT code (97 atoms): 19 s on one H100."]}